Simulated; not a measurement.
{"formula": "Ba3Y2ReO9", "space_group": "P-3m1", "property": "magnetic ground state among collinear orders", "method": {"name": "r²SCAN", "program": "dft", "known_error": "On oxides and halides that come out as metals without a U in our tests, it told rightly whether a magnet has a net moment or is an antiferromagnet in 25 of 44, and gave moments to 32 of 38 that have no magnetic order. Its competing phases and elements may have used any of our builds. Put on one zero, their energies agreed within 0.13 meV per atom in nine of ten, but about one magnetic run in fifty ended in another state."}, "notes": ["The moments are spins alone, and a site's is that within a sphere whose radius is about 0.4 of its atom's shortest bond. That holds only a third to three quarters of a 4d or 5d ion's spin.", "The values with spin–orbit coupling rest on a further run, with no atom moved and the spins started along c. All the others leave it out.", "The polarisation is averaged over about 0.1 eV.", "Without a U, r²SCAN can turn an insulating oxide or halide with moments into a metal.", "The magnetic orders were compared without spin–orbit coupling, which is strong on Re, and can change which is lowest.", "r²SCAN can give a metal moments that are too large, or that the real one lacks, and can choose the wrong order."], "caution": "Some of these results are doubtful; see the notes after them.", "structure": {"cell": {"a": 6.036, "c": 7.334}, "sites": [["Ba", "1a", 0, 0, 0], ["Ba", "2d", "1/3", "2/3", 0.3153], ["Y", "2d", "1/3", "2/3", 0.8276], ["Re", "1b", 0, 0, 0.5], ["O", "3e", 0.5, 0, 0], ["O", "6i", 0.1519, 0.8481, 0.6474]], "relaxed_in": "r²SCAN", "starting_structure": "a guess, made by putting other elements into another crystal's structure, and relaxing or resizing it with learned potentials"}, "values": {"magnetic_order": "ferromagnetic", "kind_of_order_is_decided_in_this_method": false, "net_moment_μB_per_formula_unit": 1.0, "magnetisation_T": 0.05, "site_moments_μB": {"Re": 0.44}, "spin_polarisation_at_fermi_level_percent": 100, "whole_band_gap_of_the_insulating_spin_eV": 2.33, "with_spin_orbit": {"sizes_of_spin_moments_μB": {"Re": 0.4}, "net_spin_moment_μB_per_formula_unit": 0.91}, "without_it_on_the_same_k_points": {"sizes_of_spin_moments_μB": {"Re": 0.44}, "net_spin_moment_μB_per_formula_unit": 1.0}, "list_of_orders": [{"order": "spins opposed in none of the Re–Re pairs at 6.04 Å and all at 7.33 Å", "energy_meV_per_magnetic_atom": -0.1}, {"order": "parallel spins", "energy_meV_per_magnetic_atom": 0}, {"order": "spins opposed in 2/3 of the Re–Re pairs at 6.04 Å and all at 7.33 Å", "energy_meV_per_magnetic_atom": 14.2}, {"order": "spins opposed in 2/3 of the Re–Re pairs at 6.04 Å and half at 7.33 Å", "energy_meV_per_magnetic_atom": 14.6}]}, "ground_state": {"method": "r²SCAN", "program": "dft", "energy_above_hull_meV_per_atom": 6}, "notes_on_the_results": {"notes": ["By their coarse meshes of k-points, the list's energies can be several meV off.", "The magnetic order is undecided, since the lowest states are too close to rank with confidence. One of them has opposed spins and no net moment, and the values are for another.", "No state is clearly lower than this one, of those found from eight collinear starts. The list's distances and energies, per Re, are from rougher runs with fewer k-points, on the structure relaxed from parallel spins. With the full k-points, and relaxed only where that promised a gain, the best other state lies 0.1 meV per Re lower. That is so slight that parallel spins are shown by convention. The list leaves out further states, from +15.0 up.", "The Re ions lie on a symmetry axis and, by a rough count from the net moment, may have their d level partly filled. Uniform strains that split it led to no clearly lower state, but no run started from a Jahn–Teller distortion that alternates from ion to ion. So r²SCAN could have missed a gap that needs such a distortion, or an order of the orbitals or charges.", "It is a half-metal, with its gap in the minority spin.", "Spin–orbit coupling takes the ground state's density of states at the Fermi level from 0.14 to 0.17 per eV per atom."]}}